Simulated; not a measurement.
{"property": "binding of a point defect to a dislocation", "host": "Ta", "host_structure": "bcc", "dislocation": "1/2⟨111⟩ screw dislocation", "burgers_vector": "1/2⟨111⟩, 2.84 Å long", "line": "⟨111⟩", "defect": "Ir in place of Ta", "series": ["Substitutes for Ta, and its vacancy, at the 1/2⟨111⟩ screw dislocation in Ta, by defect", "Ir in place of Ta at the dislocations of Ta, by dislocation", "Substitutional Ir at the 1/2⟨111⟩ screw dislocation in bcc elements, by host"], "definition": "The defect's energy in the perfect crystal less that at its best place found at the core, each over the same cell without it, so that a positive value means attraction. The defect is defined by the atoms added and removed, and may take any shape.", "cell": "A periodic cell of 405 atoms, 8.5 Å long along the line, has two straight dislocations of opposite sign. Each lies 20 Å from the nearest other, and the cell was strained to cancel its mean normal stresses across the line, which leaves shear stresses of up to 0.2 GPa. One dislocation takes the defect.", "method": "Plane-wave PAW DFT in our DFT code, at 0 K, with no vibrations or spin–orbit coupling. Every run has a cutoff of 330 eV (the middle of its fade, and below the program's default for many elements), with our DFT code's larger frozen core for Ta, and Gaussian smearing of 0.25 eV. PBEsol relaxed the structures, at its own lattice. The values in r²SCAN and RPBE are single points on those, scaled to each one's own volume. Each supercell's energy follows our DFT code's search for lower electronic states, magnetic ones included. The reference is a perfect supercell of 216 atoms with the same length along the line. Forces are under 0.02 eV/Å, with the atoms over 11 Å across the line from the defect held, on a 1×1×2 k-mesh that is shifted by a quarter step. Half-shifted meshes of 2×2×7 and 3×3×7 in the two cells, run from the same moments with no new search, change PBEsol's binding by +0.00 eV, which is added to each method's value. They also decide between places within 0.08 eV.", "search": "At the core the learned potential PET-MAD made 29 relaxations, from unlike sites and from random leaps. DFT relaxed 5 structures: the lowest of those and some sites picked for their strain or bonding. The perfect crystal was searched likewise, with 1 in DFT.", "known_errors": "This kind of calculation narrowly missed its check against measurements. r²SCAN gave 9 of 13 bindings within a factor of 1.5 (median error 18%), while H in Al, N in Fe, O in Ta and Ag in Al were 36 to 70% too weak. Differences between like cases had 13 of 16 signs right, but a median error of 53%, where 50% was allowed. That covers only the hosts Al, Fe, Ni, Cu, Ag, Ta and W. In a test with embedded-atom potentials, this cell bound a vacancy 1% more strongly in W and 7% more strongly in Fe than a cell over twice as wide. In 5 DFT repeats, a line at least half as long again changed the binding by 0.015 eV (3%) on average. In 11 random cases, a search twice as wide and from another seed changed none by over 0.03 eV (3%). On nine bindings in Al, Cu, Mo and W, eight of them in smaller cells, r²SCAN in VASP differed by 0.012 eV (2%) on average, and by at most 0.035 eV (9%). On 27 in Al, Nb and Ta it differed by 0.029 eV (4%) on average, and most for Fe, whose moments differed too: by 0.12 eV (14%) in Ta, and by 0.23 eV in Nb, where our DFT code found no binding. In 58 tests of r²SCAN, PBEsol and RPBE on small cells, these settings gave forces within 0.5% of those at 600 eV with the default cores.", "doubts": ["Some of these results are doubtful; see the notes after them."], "binding_energy_eV": {"PBEsol": -0.08, "r²SCAN": -0.07, "RPBE": -0.05}, "agreement": "All find repulsion. They span 0.03 eV, or 45% of their mean size.", "by_place": {"about": "PBEsol's binding at each unlike place that it relaxed, on the relaxations' mesh, plus the finer meshes' change of the best place's binding. So the other rows can be 0.1 eV off.", "columns": ["x from the core's middle (Å)", "y", "the clean site's volume (% over the crystal's)", "nearest atoms", "binding (eV)"], "rows": [[-1.6, -5.6, -0.3, "14 Ta at 2.75–3.41 Å", -0.08], [-9.6, -10.2, 0.1, "14 Ta at 2.79–3.31 Å", -0.02, "between the dislocations"], [-5.6, -3.3, 0.6, "14 Ta at 2.75–3.41 Å", -0.11], [2.6, 1.5, 0.6, "12 Ta at 2.70–3.28 Å", -0.21], [-0.2, 1.5, 2.5, "12 Ta at 2.72–3.37 Å", -0.35]]}, "structures_in_PBEsol": {"about": "Of the main states. Atoms are given in Å from the guest, with z along the line, and at the core y normal to {110}. The crystal's nearest neighbours are 2.84 Å apart. A Löwdin charge depends on its basis, and suits only a comparison of the two places.", "clean_core": {"atoms_unlike_the_crystal's_by_common_neighbour_analysis_in_2.84_ang_of_line": {"other": 3}}, "at_the_core": {"ang_from_the_core's_middle": 5.8, "clean_site's_Voronoi_volume_percent_over_the_crystal's": -0.3, "nearest_atoms": "14 Ta at 2.75–3.41 Å", "ang_off_its_site": 0.02, "host_atoms_that_moved_over_0.3_bonds": 0, "Lowdin_charge_e": 0.34, "moment_added_to_the_cell_muB": 0.0, "atoms": ["Ir 0.00 0.00 0.00", "Ta 1.34 2.26 -0.83", "Ta -1.32 2.30 0.77", "Ta 1.33 -2.27 -0.85", "Ta -1.32 -2.28 0.88", "Ta 0.00 0.01 2.81", "Ta 0.00 0.01 -2.82", "Ta -2.64 0.02 -1.10", "Ta 2.66 0.01 1.13", "Ta 2.69 0.01 -1.71", "Ta -2.68 0.02 1.73", "Ta -1.33 -2.31 -1.96", "Ta 1.35 -2.31 1.99", "Ta 1.34 2.30 2.00", "Ta -1.33 2.35 -2.08"]}, "in_the_perfect_crystal": {"nearest_atoms": "14 Ta at 2.80–3.29 Å", "ang_off_its_site": 0.0, "host_atoms_that_moved_over_0.3_bonds": 0, "Lowdin_charge_e": 0.33, "moment_added_to_the_cell_muB": 0.0, "atoms": ["Ir 0.00 0.00 0.00", "Ta 1.32 -2.29 -0.94", "Ta -1.32 -2.29 0.94", "Ta -1.32 2.29 0.94", "Ta -2.64 0.00 -0.94", "Ta 1.32 2.29 -0.94", "Ta 2.65 0.00 0.94", "Ta 0.00 0.00 2.82", "Ta 0.00 0.00 -2.82", "Ta -1.34 -2.32 -1.90", "Ta 1.34 2.32 1.90", "Ta 1.34 -2.33 1.90", "Ta -1.34 2.33 -1.90", "Ta -2.68 0.00 1.91", "Ta 2.69 0.00 -1.91"]}}, "notes_on_the_results": {"doubts": ["The defect is hardly bound or is repelled, so the value is only that of the best place tried, 6 Å from the core's middle, and would tend to zero farther out."]}, "run_times": ["PBEsol relaxation of the host alone in the dipole's cell, with a search for lower electronic states, in our DFT code (405 atoms): 93 s on one H100.", "a search of a defect's sites and shapes, with the learned potential PET-MAD, 2 runs (216 to 405 atoms): 71 to 107 s each on 16 vCPUs (AMD EPYC).", "PBEsol relaxation of the defect in the dipole's cell, with a search for lower electronic states, in our DFT code, 5 runs (405 atoms): 83 to 89 s each on one H100.", "PBEsol single point of the host alone in the dipole's cell, on a finer mesh, in our DFT code (405 atoms): 29 s on one H200.", "PBEsol single point of the defect in the dipole's cell, on a finer mesh, in our DFT code, 2 runs (405 atoms): 28 s each on one H100.", "r²SCAN single point of the defect in the dipole's cell, with a search for lower electronic states, in our DFT code (405 atoms): 125 s on one H100.", "r²SCAN single point of the host alone in the dipole's cell, with a search for lower electronic states, in our DFT code (405 atoms): 117 s on one H200.", "RPBE single point of the defect in the dipole's cell, with a search for lower electronic states, in our DFT code (405 atoms): 69 s on one H100.", "RPBE single point of the host alone in the dipole's cell, with a search for lower electronic states, in our DFT code (405 atoms): 63 s on one H200.", "PBEsol relaxation of the host alone in the perfect supercell, with a search for lower electronic states, in our DFT code (216 atoms): 680 s on 16 vCPUs (AMD EPYC).", "PBEsol relaxation of the defect in the perfect supercell, with a search for lower electronic states, in our DFT code (216 atoms): 32 s on one H100.", "PBEsol single point of the host alone in the perfect supercell, on a finer mesh, in our DFT code (216 atoms): 20 s on one H200.", "PBEsol single point of the defect in the perfect supercell, on a finer mesh, in our DFT code (216 atoms): 19 s on one H100.", "r²SCAN single point of the defect in the perfect supercell, with a search for lower electronic states, in our DFT code (216 atoms): 42 s on one H100.", "r²SCAN single point of the host alone in the perfect supercell, with a search for lower electronic states, in our DFT code (216 atoms): 1,587 s on 16 vCPUs (AMD EPYC).", "RPBE single point of the defect in the perfect supercell, with a search for lower electronic states, in our DFT code (216 atoms): 26 s on one H100.", "RPBE single point of the host alone in the perfect supercell, with a search for lower electronic states, in our DFT code (216 atoms): 688 s on 16 vCPUs (AMD EPYC)."]}